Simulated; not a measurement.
{"formula": "CaAs2", "space_group": "Cmcm", "property": "plasma frequency and Fermi velocity", "method": {"name": "r²SCAN", "program": "The DFT code and BoltzTraP2 26.3.1", "known_error": "In our tests on 28 metals, its plasma frequencies missed the measured ones by 13% in the median and were mostly too high, most of all in the magnets Fe and FeSn, at 1.7 and 2.6 times the measured."}, "notes": ["BoltzTraP2 interpolated the bands from 643 irreducible k-points. The sums over the Fermi surface are at 300 K, without spin–orbit coupling. The plasma frequency is Drude's, unscreened. All electrons are taken to have one mean free path λ, which isn't calculated. Correlations that make electrons heavier are left out."], "caution": "The crystal's structure or ground state is in some doubt; see the notes after the results.", "structure": {"cell": {"a": 4.211, "b": 16.757, "c": 3.814}, "sites": [["Ca", "4c", 0, 0.1126, 0.25], ["As", "4c", 0, 0.4507, 0.25], ["As", "4c", 0, 0.7445, 0.25]], "relaxed_in": "r²SCAN", "starting_structure": "a guess, made by putting other elements into another crystal's structure, and relaxing or resizing it with learned potentials"}, "values": {"plasma_frequency_eV": 4.43, "rms_fermi_velocity_1e5_m_per_s": 9.94, "resistivity_times_mean_free_path_1e-16_ohm_m2": 30.6, "lowest_plasma_frequency_eV": 0.92, "highest_plasma_frequency_eV": 6.13, "resistivity_times_mean_free_path_along_best_axis_1e-16_ohm_m2": 17.3, "resistivity_times_mean_free_path_along_worst_axis_1e-16_ohm_m2": 282}, "ground_state": {"method": "r²SCAN", "program": "dft", "energy_above_hull_meV_per_atom": 81, "magnetic_order": "none"}, "notes_on_the_results": {"notes": ["The plasma frequency is 6.13 eV along a, 4.54 along c and 0.92 along b, with a root mean square of 4.43. On their own k-mesh, these sums have 0.17 states per eV and atom at the Fermi level.", "The resistivity times λ is 17.3 × 10⁻¹⁶ Ω m² along a, 27.1 along c and 282 along b, with a harmonic mean of 30.6.", "The remaining notes are on the crystal's structure and ground state.", "Another structure of this formula, one built by analogy with a form of CaSb₂, in space group P2_1/m, lies 59 meV per atom below the crystal."]}, "run_times": {"this_property": ["r²SCAN single point with band energies (6 atoms, 320 k-points, bands at 102 k-points): 15 s on 4 vCPUs (Intel Xeon).", "r²SCAN single point with band energies, 4 runs (6 atoms, 320 k-points): from 4 s (bands at 264 k-points) to 11 s (bands at 320 k-points) on 16 vCPUs, summing to 26 s.", "BoltzTraP2, band interpolation and Boltzmann transport, 3 runs (6 atoms, 4 bands): from 6 s (102 irreducible k-points) to 7 s (643 irreducible k-points) on 4 vCPUs (Intel Xeon), summing to 20 s.", "Together these used 9.3 vCPU-minutes."]}}